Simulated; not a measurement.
{"material": "Pnma YScO₃(110) on R-3 CaSnO₃(0001)", "family": "junctions of semiconductors and insulators", "design": {"substrate": "CaSnO3 R-3", "film": "YScO3", "fit": 1}, "method": "One abrupt interface between two stoichiometric slabs in vacuum, at 0 K, with the film strained to the substrate. Indices are on the axes of each space group's standard setting. Each crystal was relaxed beforehand in r²SCAN+rVV10 in VASP. The learned potential PET-MAD ranked its faces and endings, and with D3 chose the arrangement, and but for magnetic metals and some other magnets set the film's thinning and inner displacements and each slab's far face, which DFT holds as they are. r²SCAN+rVV10 in our DFT code (PAW, 480 eV, dipole correction) relaxed up to 6 Å on each side of the interface, and the same atoms of each slab alone, for up to three pairs of endings. The values are those of the pair with the highest work of separation less the cost of its two cuts, which is the potential's less what the bare slabs gain in DFT. Band edges are those of the unstrained bulk crystals in HSE06, plus any spin–orbit shift from r²SCAN in VASP, lined up by the atoms' potentials in each slab's middle, and followed to the interface along any field there.", "check_against_measurements": {"summary": "The valence offsets were compared with published measurements on 103 pairs, whatever face was measured, and the conduction offsets on 40, many of them derived from measured gaps. They were 0.91 and 0.93 eV off (root mean square). Half of the valence offsets were within 0.38 eV, but 19 missed by over 1 eV, and the worst by 3.9 eV. Sorted afterwards, those with a face that is said to be made neutral by a partly filled plane, or with a warning of a field, did no better than predicting no change, and those with a gap of over 6 eV were about 1.2 eV off. The work and the dipole are unchecked. About a fifth of the library was added after this comparison: most of its magnets, ordered alloys and semimetals, every crystal of over 24 atoms, and those with Pr, Nd or a noble gas.", "properties": {"valence offset": {"bar": "missed, with a mean error in a change of 0.92 eV, against a bar of 0.35 and 1.76 for predicting no change", "least_change_taken_as_resolved": "0.95 eV"}, "conduction offset": {"bar": "missed, with a mean error in a change of 0.70 eV, against a bar of 0.35 and 1.42 for predicting no change", "least_change_taken_as_resolved": "0.95 eV"}}}, "known_limit": "Our DFT code often warns that a k-mesh, which is shifted off Γ, lacks the crystal's symmetry. For 107 bulk crystals with that warning, the HSE06 gaps were within 0.1 eV of VASP's. Its effect on the slabs is untested.", "warnings": ["Nothing tests how far the two crystals would react in time, or whether this interface could be grown. Other faces, endings or oxygen contents can give very different values."], "caution": "Some of these results are doubtful; see the notes after them.", "substrate": {"formula": "CaSnO3", "space_group": "R-3", "lattice_lengths_A": [5.504, 5.504, 15.254], "face": "(0001)", "cells_in_the_ending": 1, "outer_planes_before_relaxing": "Ca, O₃ at 0.9 Å, Sn at 1.9 Å, Sn at 2.3 Å", "on_the_relaxed_bare_face": "each element's outermost atom lies at a depth of 0.0 Å for Ca, 0.6 Å for O and 1.6 Å for Sn", "hse06_gap_eV": 4.8, "r2scan_rvv10_gap_without_spin_orbit_coupling_eV": 3.74, "spin_orbit_coupling_included": true, "bare_ionisation_energy_eV": 5.34, "bare_electron_affinity_eV": 0.54}, "film": {"formula": "YScO3", "space_group": "Pnma", "lattice_lengths_A": [5.715, 7.888, 5.417], "face": "(110)", "cells_in_the_ending": 1, "outer_planes_before_relaxing": "Y, O₂ at 0.5 Å, O at 0.9 Å, Sc₂ at 1.5 Å (the cut goes through a plane of YO₃, and leaves it partly filled, with O₂)", "on_the_relaxed_bare_face": "each element's outermost atom lies at a depth of 0.0 Å for Y, 0.0 Å for O and 1.1 Å for Sc", "note": "The lattice lengths are the unstrained crystal's, and the bare levels the strained film's.", "hse06_gap_eV": 6.3, "r2scan_rvv10_gap_without_spin_orbit_coupling_eV": 5.03, "spin_orbit_coupling_included": true, "bare_ionisation_energy_eV": 5.96, "bare_electron_affinity_eV": -0.34}, "fit": "1 cell of YScO₃(110) on 2 of CaSnO₃(0001), with [001] along [1-210], in 52.5 Å² and 160 atoms; the film is strained by +1.6% and −2.1% in the plane and +0.2% along its normal", "values": {"valence_offset_eV": 0.69, "conduction_offset_eV": 2.19, "work_of_separation_J_per_m2": 1.65, "shortest_distance_across_A": 2.22, "interface_dipole_eV": 1.31, "alignment": "staggered (type II), with the lower conduction edge in CaSnO₃ and the higher valence edge in YScO₃"}, "standard_errors": {}, "definitions": {"valence_offset_eV": "The film's valence edge less the substrate's.", "conduction_offset_eV": "The film's conduction edge less the substrate's.", "work_of_separation_J_per_m2": "The energy to part the interface into two relaxed slabs, with the film still strained.", "shortest_distance_across_A": "The shortest distance between an atom of the substrate and one of the film.", "interface_dipole_eV": "How far joining raises the film's levels against the substrate's, from where a common vacuum level puts them."}, "search": ["the learned potential PET-MAD, with D3's dispersion, relaxed 64 placings of 2 pairs of endings, and has a work of separation of 1.75 J/m² for this one", "CaSnO₃ ends, before relaxing and in one cell of its face, in Ca, O₃ at 0.9 Å, Sn at 1.9 Å, Sn at 2.3 Å", "YScO₃ ends, before relaxing and in one cell of its face, in Y, O₂ at 0.5 Å, O at 0.9 Å, Sc₂ at 1.5 Å (the cut goes through a plane of YO₃, and leaves it partly filled, with O₂)"], "other_endings": ["in the same DFT with YScO₃ ending in O₂, YO at 0.7 Å, Sc₂ at 1.4 Å, YO at 2.1 Å (the cut goes through a plane of YO₃, and leaves it partly filled, with O₂), which ranks 0.37 J/m² behind: valence offset +0.22 eV, conduction offset +1.72 eV, dipole +2.52 eV and work of separation 1.38 J/m², with a bare ionisation energy of 7.63 eV for YScO₃ and O–Ca nearest across (its joined cell's furthest atom, of O, moved 0.66 Å)"], "bonding": "shortest distance across 2.22 Å (O–Ca, the film's atom first); contacts within 1.17 times their covalent radii and 0.7 Å of both atoms' shortest: O–Ca 5.7 per nm² at 2.22–2.34 Å, Y–O 5.7 per nm² at 2.43–2.54 Å", "structure": {"cell_A": [[5.504, 0.0, 0.0], [0.0, 9.532, 0.0], [0.0, 0.0, 51.84]], "symbols": "Ca O O O Sn Sn O O O Ca Ca O O O Sn Sn O O O Ca Ca O O O Sn Sn O O O Ca Ca O O O Sn Sn O O O Ca Ca O O O Sn Sn O O O Ca Ca O O O Sn Sn O O O Ca Ca O O O Sn Sn O O O Ca Ca O O O Sn Sn O O O Ca Y O O O Sc Sc O Y O O O O Y O Sc Sc O Y O O O O Y O Sc Sc O Y O O O O Y O Sc Sc O Y O O O O Y O Sc Sc O Y O O O O Y O Sc Sc O Y O O O O Y O Sc Sc O Y O O O O Y O Sc Sc O O O Y", "substrate_atoms": 80, "positions_from_the_learned_potential_A": [[0.0, 9.53, 6.6], [1.07, 1.77, 7.27], [3.43, 0.04, 7.26], [3.75, 2.96, 7.27], [0.0, 3.18, 8.29], [2.75, 1.59, 8.5], [1.66, 3.0, 9.57], [4.83, 4.7, 9.58], [4.53, 1.83, 9.57], [0.0, 9.53, 10.52], [5.5, 3.18, 11.4], [3.88, 0.17, 12.34], [3.42, 3.27, 12.34], [0.96, 1.32, 12.34], [2.75, 1.59, 13.31], [0.0, 0.0, 13.69], [4.38, 1.42, 14.67], [2.09, 3.08, 14.67], [1.79, 0.26, 14.67], [5.5, 3.18, 15.6], [2.75, 1.59, 16.49], [3.88, 3.35, 17.42], [0.67, 1.68, 17.42], [0.96, 4.5, 17.42], [2.75, 4.77, 18.4], [0.0, 3.18, 18.78], [4.38, 4.6, 19.75], [4.84, 1.5, 19.75], [1.79, 3.44, 19.75], [2.75, 1.6, 20.68], [0.0, 0.01, 21.54], [1.05, 1.74, 22.58], [3.43, 0.09, 22.47], [3.68, 2.95, 22.56], [5.45, 3.18, 23.67], [2.71, 1.55, 23.83], [1.56, 2.79, 24.98], [4.86, 4.79, 24.92], [4.37, 1.92, 24.9], [2.69, 4.6, 25.56], [2.75, 4.77, 6.6], [3.82, 6.53, 7.27], [0.68, 4.81, 7.26], [1.0, 7.72, 7.27], [2.75, 7.94, 8.29], [0.0, 6.35, 8.5], [4.41, 7.77, 9.57], [2.08, 9.46, 9.58], [1.77, 6.6, 9.57], [2.75, 4.76, 10.52], [2.75, 7.94, 11.4], [1.12, 4.94, 12.34], [0.67, 8.04, 12.34], [3.71, 6.09, 12.34], [5.5, 6.36, 13.31], [2.75, 4.77, 13.69], [1.63, 6.18, 14.67], [4.84, 7.85, 14.67], [4.54, 5.03, 14.67], [2.75, 7.94, 15.6], [5.5, 6.36, 16.49], [1.12, 8.11, 17.42], [3.42, 6.45, 17.42], [3.71, 9.27, 17.42], [5.5, 9.53, 18.4], [2.75, 7.94, 18.78], [1.63, 9.36, 19.75], [2.09, 6.26, 19.75], [4.54, 8.21, 19.75], [5.5, 6.35, 20.66], [2.74, 4.75, 21.57], [3.91, 6.52, 22.47], [0.7, 4.8, 22.59], [0.96, 7.68, 22.48], [2.78, 7.92, 23.42], [0.03, 6.35, 23.83], [4.4, 7.75, 24.83], [2.15, 9.35, 24.81], [1.88, 6.57, 24.75], [0.0, 0.09, 25.52], [0.11, 6.94, 45.24], [1.1, 5.0, 45.18], [3.53, 6.72, 45.09], [4.95, 9.06, 44.77], [3.14, 8.52, 44.11], [0.31, 3.61, 44.07], [1.31, 7.38, 43.51], [2.74, 5.52, 43.38], [2.26, 0.62, 43.34], [4.83, 2.21, 42.95], [1.86, 3.49, 42.91], [4.93, 5.02, 42.9], [0.23, 0.19, 42.78], [4.0, 7.78, 42.45], [0.19, 6.73, 41.8], [3.01, 1.98, 41.99], [1.87, 5.71, 41.28], [0.29, 3.66, 40.99], [0.89, 8.47, 40.96], [4.0, 0.56, 40.76], [1.31, 1.73, 40.69], [3.66, 3.35, 40.48], [3.02, 8.13, 40.43], [4.63, 6.15, 40.15], [2.94, 5.09, 39.58], [0.19, 0.32, 39.58], [1.23, 4.04, 39.0], [2.86, 2.09, 38.71], [2.23, 6.85, 38.69], [4.65, 8.44, 38.45], [1.9, 0.1, 38.4], [4.98, 1.7, 38.16], [0.11, 6.45, 38.15], [3.98, 4.5, 37.85], [0.19, 3.45, 37.27], [2.94, 8.22, 37.27], [1.9, 2.41, 36.68], [0.27, 0.45, 36.39], [0.9, 5.2, 36.38], [3.99, 6.8, 36.13], [1.24, 8.0, 36.08], [3.65, 0.06, 35.84], [3.02, 4.81, 35.83], [4.65, 2.86, 35.53], [2.94, 1.81, 34.95], [0.19, 6.57, 34.95], [1.23, 0.76, 34.36], [2.86, 8.34, 34.07], [2.23, 3.56, 34.06], [4.65, 5.15, 33.82], [1.9, 6.36, 33.76], [4.98, 7.95, 33.53], [0.11, 3.17, 33.51], [3.98, 1.22, 33.21], [0.19, 0.17, 32.63], [2.94, 4.94, 32.63], [1.86, 8.63, 32.05], [0.26, 6.67, 31.79], [0.9, 1.91, 31.74], [4.06, 3.55, 31.52], [1.25, 4.71, 31.44], [3.63, 6.33, 31.25], [3.04, 1.6, 31.23], [4.59, 9.05, 30.97], [2.92, 8.06, 30.36], [0.26, 3.29, 30.2], [1.19, 7.03, 29.76], [2.97, 5.09, 29.45], [2.19, 0.29, 29.39], [4.61, 1.77, 29.36], [2.07, 3.07, 29.2], [5.0, 4.66, 28.86], [0.0, 9.26, 28.96], [4.02, 7.36, 28.65], [0.33, 6.32, 28.08], [3.08, 1.62, 28.17], [2.16, 5.67, 27.44], [0.82, 8.19, 27.19], [4.01, 0.19, 27.2], [2.87, 7.84, 26.69]], "relaxed_positions_A": [[0.0, 9.53, 6.6], [1.07, 1.77, 7.27], [3.43, 0.04, 7.26], [3.75, 2.96, 7.27], [0.0, 3.18, 8.29], [2.75, 1.59, 8.5], [1.66, 3.0, 9.57], [4.83, 4.7, 9.58], [4.53, 1.83, 9.57], [0.0, 9.53, 10.52], [5.5, 3.18, 11.4], [3.88, 0.17, 12.34], [3.42, 3.27, 12.34], [0.96, 1.32, 12.34], [2.75, 1.59, 13.31], [0.0, 0.0, 13.69], [4.38, 1.42, 14.67], [2.09, 3.08, 14.67], [1.79, 0.26, 14.67], [5.5, 3.18, 15.6], [2.75, 1.59, 16.49], [3.88, 3.35, 17.42], [0.67, 1.68, 17.42], [0.96, 4.5, 17.42], [2.75, 4.77, 18.4], [0.0, 3.18, 18.78], [4.38, 4.6, 19.75], [4.84, 1.5, 19.75], [1.79, 3.44, 19.75], [2.75, 1.6, 20.69], [0.0, 0.0, 21.55], [1.05, 1.74, 22.57], [3.42, 0.08, 22.47], [3.68, 2.95, 22.55], [5.45, 3.17, 23.66], [2.71, 1.55, 23.82], [1.56, 2.79, 24.96], [4.84, 4.78, 24.89], [4.38, 1.92, 24.88], [2.68, 4.6, 25.58], [2.75, 4.77, 6.6], [3.82, 6.53, 7.27], [0.68, 4.81, 7.26], [1.0, 7.72, 7.27], [2.75, 7.94, 8.29], [0.0, 6.35, 8.5], [4.41, 7.77, 9.57], [2.08, 9.46, 9.58], [1.77, 6.6, 9.57], [2.75, 4.76, 10.52], [2.75, 7.94, 11.4], [1.12, 4.94, 12.34], [0.67, 8.04, 12.34], [3.71, 6.09, 12.34], [5.5, 6.36, 13.31], [2.75, 4.77, 13.69], [1.63, 6.18, 14.67], [4.84, 7.85, 14.67], [4.54, 5.03, 14.67], [2.75, 7.94, 15.6], [5.5, 6.36, 16.49], [1.12, 8.11, 17.42], [3.42, 6.45, 17.42], [3.71, 9.27, 17.42], [5.5, 9.53, 18.4], [2.75, 7.94, 18.78], [1.63, 9.36, 19.75], [2.09, 6.26, 19.75], [4.54, 8.21, 19.75], [5.5, 6.35, 20.67], [2.74, 4.76, 21.58], [3.91, 6.52, 22.46], [0.69, 4.79, 22.58], [0.97, 7.68, 22.48], [2.78, 7.92, 23.42], [0.03, 6.35, 23.83], [4.4, 7.75, 24.82], [2.15, 9.36, 24.8], [1.88, 6.57, 24.75], [0.01, 0.09, 25.54], [0.12, 6.95, 45.26], [1.1, 5.01, 45.2], [3.53, 6.73, 45.11], [4.96, 9.07, 44.78], [3.15, 8.53, 44.13], [0.31, 3.62, 44.08], [1.32, 7.39, 43.53], [2.74, 5.52, 43.4], [2.27, 0.62, 43.36], [4.83, 2.22, 42.97], [1.87, 3.5, 42.93], [4.94, 5.03, 42.92], [0.23, 0.19, 42.8], [4.0, 7.79, 42.47], [0.19, 6.74, 41.82], [3.01, 1.99, 42.01], [1.88, 5.72, 41.3], [0.29, 3.67, 41.01], [0.9, 8.48, 40.98], [4.0, 0.56, 40.77], [1.31, 1.73, 40.71], [3.66, 3.36, 40.5], [3.02, 8.14, 40.45], [4.64, 6.16, 40.17], [2.94, 5.1, 39.6], [0.19, 0.33, 39.6], [1.23, 4.05, 39.02], [2.86, 2.09, 38.72], [2.23, 6.85, 38.71], [4.65, 8.44, 38.47], [1.9, 0.11, 38.42], [4.98, 1.71, 38.18], [0.11, 6.46, 38.16], [3.99, 4.5, 37.87], [0.19, 3.46, 37.28], [2.95, 8.22, 37.28], [1.9, 2.41, 36.7], [0.28, 0.45, 36.4], [0.91, 5.21, 36.39], [3.99, 6.8, 36.15], [1.24, 8.0, 36.1], [3.66, 0.07, 35.86], [3.03, 4.82, 35.85], [4.66, 2.86, 35.55], [2.94, 1.82, 34.96], [0.19, 6.58, 34.97], [1.23, 0.77, 34.38], [2.86, 8.35, 34.09], [2.23, 3.57, 34.08], [4.65, 5.16, 33.83], [1.9, 6.36, 33.78], [4.98, 7.96, 33.54], [0.11, 3.18, 33.53], [3.99, 1.22, 33.23], [0.19, 0.18, 32.65], [2.95, 4.94, 32.65], [1.86, 8.63, 32.06], [0.26, 6.67, 31.81], [0.91, 1.92, 31.74], [4.06, 3.56, 31.52], [1.26, 4.71, 31.45], [3.64, 6.34, 31.27], [3.04, 1.6, 31.25], [4.59, 9.05, 30.99], [2.92, 8.06, 30.38], [0.26, 3.29, 30.21], [1.2, 7.03, 29.77], [2.98, 5.09, 29.47], [2.19, 0.29, 29.4], [4.61, 1.76, 29.38], [2.08, 3.07, 29.22], [5.01, 4.66, 28.86], [0.01, 9.25, 28.98], [4.03, 7.36, 28.66], [0.33, 6.32, 28.1], [3.08, 1.62, 28.19], [2.17, 5.68, 27.45], [0.83, 8.19, 27.2], [4.01, 0.19, 27.21], [2.87, 7.83, 26.71]], "largest_force_eV_per_A": 0.05}, "notes_on_the_results": {"warnings": ["YScO₃'s bare levels, and so the dipole, are those of its partly filled plane, and may be far from a real surface's. So may the line-up, where the crystals hardly bond."]}, "run_times": ["structure search with the learned potential PET-MAD and D3 (160 atoms): 493 s on 16 vCPUs (AMD EPYC).", "r²SCAN+rVV10 potentials and edges of a bulk crystal in our DFT code, 2 runs (10 to 20 atoms): 6 to 13 s each on 16 vCPUs (AMD EPYC).", "HSE06 band edges of a bulk crystal in our DFT code (10 atoms): 25 s on 16 vCPUs (Intel Xeon).", "HSE06 band edges of a bulk crystal in our DFT code (20 atoms): 14 s on 60 vCPUs (AMD EPYC).", "r²SCAN+rVV10 relaxation of a slab in our DFT code, 5 runs (80 to 160 atoms): 67 to 1,725 s each on 16 vCPUs (AMD EPYC, Intel Xeon).", "r²SCAN+rVV10 single point of a slab in our DFT code, 5 runs (80 to 160 atoms): 22 to 132 s each on 16 vCPUs (AMD EPYC, Intel Xeon)."]}